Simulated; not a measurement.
{"material": "P6₃/mmc WS₂(0001) on Fm-3m GeTe(111)", "family": "junctions of semiconductors and insulators", "design": {"substrate": "GeTe Fm-3m", "film": "WS2", "fit": 1}, "method": "One abrupt interface between two stoichiometric slabs in vacuum, at 0 K, with the film strained to the substrate. Each crystal was relaxed beforehand in r²SCAN+rVV10 in VASP. The learned potential PET-MAD ranked its faces and endings, and with D3 chose the arrangement, and but for a ferromagnet set the film's thinning and inner displacements and each slab's far face, which DFT holds as they are. r²SCAN+rVV10 in our DFT code (PAW, 480 eV, dipole correction) relaxed up to 6 Å on each side of the interface, and the same atoms of each slab alone, for up to three pairs of endings. The values are those of the pair with the highest work of separation less what its two cuts cost in the potential. Band edges are those of the unstrained bulk crystals in HSE06, plus any spin–orbit shift from r²SCAN in VASP, lined up by the atoms' potentials in each slab's middle, and followed to the interface along any field there.", "check_against_measurements": {"summary": "The valence offsets were compared with published measurements on 103 pairs, whatever face was measured, and the conduction offsets on 40, many of them derived from measured gaps. They were 0.91 and 0.93 eV off (root mean square). Half of the valence offsets were within 0.38 eV, but 19 missed by over 1 eV, and the worst by 3.9 eV. Sorted afterwards, those with a face that is said to be made neutral by a partly filled plane, or with a warning of a field, did no better than predicting no change, and those with a gap of over 6 eV were about 1.2 eV off. The work and the dipole are unchecked. About a fifth of the library was added after this comparison: most of its magnets, ordered alloys and semimetals, every crystal of over 24 atoms, and those with Pr, Nd or a noble gas.", "properties": {"valence offset": {"bar": "missed, with a mean error in a change of 0.92 eV, against a bar of 0.35 and 1.76 for predicting no change", "least_change_taken_as_resolved": "0.95 eV"}, "conduction offset": {"bar": "missed, with a mean error in a change of 0.70 eV, against a bar of 0.35 and 1.42 for predicting no change", "least_change_taken_as_resolved": "0.95 eV"}}}, "known_limit": "Our DFT code often warns that a k-mesh, which is shifted off Γ, lacks the crystal's symmetry. For 107 bulk crystals with that warning, the HSE06 gaps were within 0.1 eV of VASP's. Its effect on the slabs is untested.", "warnings": ["GeTe's bare levels, and so the dipole, are those of its partly filled plane, and may be far from a real surface's.", "Spin–orbit coupling may close or invert GeTe's gap, which these edges don't allow for, so they may be out by a few tenths of an eV.", "Nothing tests whether the two crystals would react, or whether this interface could be grown. Other faces, endings or oxygen contents can give very different values."], "substrate": {"formula": "GeTe", "space_group": "Fm-3m", "lattice_lengths_A": [5.945, 5.945, 5.945], "face": "(111)", "cells_in_the_ending": 2, "outer_planes_before_relaxing": "Ge, Te₂ at 1.7 Å", "hse06_gap_eV": 0.28, "spin_orbit_coupling_included": true, "bare_ionisation_energy_eV": 4.43, "bare_electron_affinity_eV": 4.15}, "film": {"formula": "WS2", "space_group": "P6_3/mmc", "lattice_lengths_A": [3.167, 3.167, 12.419], "face": "(0001)", "cells_in_the_ending": 1, "outer_planes_before_relaxing": "S, W at 1.6 Å", "hse06_gap_eV": 1.5, "spin_orbit_coupling_included": true, "bare_ionisation_energy_eV": 5.47, "bare_electron_affinity_eV": 3.97}, "fit": "7 cells of WS₂(0001) on 4 of GeTe(111), with [41-50] along [01-1], in 61.2 Å² and 140 atoms; the film is strained by +0.3% and +0.3% in the plane and +0.4% along its normal", "values": {"valence_offset_eV": -1.04, "conduction_offset_eV": 0.18, "work_of_separation_J_per_m2": 0.3, "shortest_distance_across_A": 3.06, "interface_dipole_eV": -0.0, "alignment": "straddling (type I), with the lower conduction edge in GeTe and the higher valence edge in GeTe"}, "standard_errors": {}, "definitions": {"valence_offset_eV": "The film's valence edge less the substrate's.", "conduction_offset_eV": "The film's conduction edge less the substrate's.", "work_of_separation_J_per_m2": "The energy to part the interface into two relaxed slabs, with the film still strained.", "shortest_distance_across_A": "The shortest distance between an atom of the substrate and one of the film.", "interface_dipole_eV": "How far joining raises the film's levels against the substrate's, from where a common vacuum level puts them."}, "search": ["the learned potential PET-MAD, with D3's dispersion, relaxed 32 placings, and has a work of separation of 0.42 J/m² for this one", "GeTe(111) is made neutral by a partly filled outer plane, and ends, before relaxing and in 2 cells of its face, in Ge, Te₂ at 1.7 Å", "WS₂ ends, before relaxing and in one cell of its face, in S, W at 1.6 Å"], "other_endings": [], "bonding": "shortest distance across 3.06 Å (S–Ge, the film's atom first); contacts within 1.17 times their covalent radii and 0.7 Å of both atoms' shortest: none", "structure": {"cell_A": [[4.204, 7.281, 0.0], [-8.407, 0.0, 0.0], [0.0, 0.0, 61.44]], "symbols": "Ge Te Te Ge Ge Te Te Ge Ge Te Te Ge Ge Te Te Ge Ge Te Te Ge Ge Te Te Ge Ge Te Te Ge Ge Te Te Ge Ge Te Te Ge Ge Te Te Ge Ge Te Te Ge Ge Te Te Ge Ge Te Te Ge Ge Te Te Ge S W S S W S S W S S W S S W S S W S S W S S W S S W S S W S S W S S W S S W S S W S S W S S W S S W S S W S S W S S W S S W S S W S S W S S W S S W S S W S S W S S W S", "substrate_atoms": 56, "positions_from_the_learned_potential_A": [[-2.09, 6.06, 6.81], [-4.19, 4.82, 8.19], [-2.1, 1.15, 8.2], [0.01, 0.04, 9.74], [-2.1, 3.71, 10.26], [-2.1, 6.01, 11.81], [-4.2, 2.41, 11.72], [-2.1, 1.21, 13.49], [-0.0, 4.85, 13.49], [-4.2, 7.28, 15.2], [-2.1, 3.64, 15.2], [-4.2, 2.43, 16.92], [-2.1, 6.07, 16.92], [-2.1, 1.21, 18.64], [-0.0, 4.85, 18.64], [-2.1, 3.64, 20.35], [4.2, 7.28, 20.35], [-4.2, 2.43, 22.07], [-2.1, 6.07, 22.07], [-4.2, 4.85, 23.78], [-2.1, 1.21, 23.78], [-2.11, 3.69, 25.45], [-0.0, 0.01, 25.52], [-2.09, 6.02, 27.02], [-4.2, 2.37, 27.55], [-4.24, 4.89, 29.05], [-2.1, 1.28, 29.1], [-2.08, 3.71, 30.4], [2.12, 6.06, 6.81], [0.01, 4.82, 8.19], [-6.3, 1.15, 8.2], [-4.2, 0.04, 9.74], [2.11, 3.71, 10.26], [2.1, 6.01, 11.81], [0.0, 2.41, 11.72], [-6.31, 1.21, 13.49], [-4.2, 4.85, 13.49], [0.0, 7.28, 15.2], [-6.31, 3.64, 15.2], [0.0, 2.43, 16.92], [2.1, 6.07, 16.92], [-6.31, 1.21, 18.64], [-4.2, 4.85, 18.64], [2.1, 3.64, 20.35], [-0.0, 7.28, 20.35], [0.0, 2.43, 22.07], [2.1, 6.07, 22.07], [0.0, 4.85, 23.78], [-6.31, 1.21, 23.78], [2.1, 3.7, 25.45], [-4.21, 0.0, 25.53], [2.1, 5.98, 27.02], [-0.01, 2.38, 27.53], [0.02, 4.94, 28.97], [-6.33, 1.19, 29.0], [2.06, 3.6, 30.36], [-0.66, 5.42, 54.63], [0.55, 6.8, 53.07], [-0.66, 5.42, 51.51], [0.55, 6.8, 48.46], [-0.66, 5.41, 46.9], [0.55, 6.8, 45.34], [-0.66, 5.42, 42.22], [0.55, 6.8, 40.66], [-0.66, 5.42, 39.1], [0.54, 6.8, 36.05], [-0.66, 5.42, 34.48], [0.54, 6.81, 32.92], [-1.26, 2.3, 54.63], [-0.05, 3.68, 53.07], [-1.26, 2.3, 51.51], [-0.05, 3.68, 48.46], [-1.26, 2.29, 46.9], [-0.06, 3.68, 45.34], [-1.26, 2.3, 42.22], [-0.06, 3.68, 40.66], [-1.26, 2.3, 39.1], [-0.07, 3.69, 36.05], [-1.26, 2.29, 34.49], [-0.05, 3.68, 32.93], [1.75, 3.34, 54.63], [-5.46, 4.72, 53.07], [1.74, 3.34, 51.51], [-5.46, 4.72, 48.46], [1.75, 3.33, 46.9], [-5.46, 4.72, 45.34], [1.75, 3.34, 42.22], [-5.46, 4.72, 40.66], [1.75, 3.34, 39.1], [-5.46, 4.73, 36.06], [1.74, 3.34, 34.5], [-5.46, 4.73, 32.95], [2.35, 6.46, 54.63], [-0.66, 0.56, 53.07], [2.35, 6.46, 51.51], [-0.66, 0.56, 48.46], [2.35, 6.45, 46.9], [-0.66, 0.56, 45.34], [2.35, 6.46, 42.22], [-0.66, 0.56, 40.66], [2.35, 6.46, 39.1], [-0.66, 0.57, 36.05], [2.34, 6.47, 34.49], [-0.66, 0.56, 32.93], [-7.26, 0.22, 54.63], [-6.06, 1.6, 53.07], [-7.26, 0.22, 51.51], [-6.06, 1.6, 48.46], [-7.26, 0.21, 46.9], [-6.06, 1.6, 45.34], [-7.26, 0.22, 42.22], [-6.06, 1.6, 40.66], [-7.26, 0.22, 39.1], [-6.07, 1.61, 36.06], [-7.27, 0.22, 34.49], [-6.06, 1.61, 32.94], [-4.26, 1.26, 54.63], [-3.06, 2.64, 53.07], [-4.26, 1.26, 51.51], [-3.06, 2.64, 48.46], [-4.26, 1.25, 46.9], [-3.06, 2.64, 45.34], [-4.26, 1.26, 42.22], [-3.06, 2.64, 40.66], [-4.26, 1.26, 39.1], [-3.06, 2.64, 36.05], [-4.27, 1.25, 34.5], [-3.07, 2.64, 32.94], [-3.66, 4.38, 54.63], [-2.46, 5.76, 53.07], [-3.66, 4.38, 51.51], [-2.46, 5.76, 48.46], [-3.66, 4.37, 46.9], [-2.46, 5.76, 45.34], [-3.66, 4.38, 42.22], [-2.46, 5.76, 40.66], [-3.66, 4.38, 39.1], [-2.46, 5.77, 36.05], [-3.66, 4.38, 34.49], [-2.46, 5.77, 32.92]], "relaxed_positions_A": [[-2.09, 6.06, 6.81], [-4.19, 4.82, 8.19], [-2.1, 1.15, 8.2], [0.01, 0.04, 9.74], [-2.1, 3.71, 10.26], [-2.1, 6.01, 11.81], [-4.2, 2.41, 11.72], [-2.1, 1.21, 13.49], [0.0, 4.85, 13.49], [-4.2, 7.28, 15.2], [-2.1, 3.64, 15.2], [-4.2, 2.43, 16.92], [-2.1, 6.07, 16.92], [-2.1, 1.21, 18.64], [0.0, 4.85, 18.64], [-2.1, 3.64, 20.35], [4.2, 7.28, 20.35], [-4.2, 2.43, 22.07], [-2.1, 6.07, 22.07], [-4.2, 4.85, 23.78], [-2.1, 1.21, 23.78], [-2.11, 3.66, 25.47], [-0.01, 0.03, 25.49], [-2.08, 6.03, 26.98], [-4.19, 2.37, 27.46], [-4.25, 4.9, 29.0], [-2.11, 1.25, 29.04], [-2.08, 3.66, 30.26], [2.12, 6.06, 6.81], [0.01, 4.82, 8.19], [-6.3, 1.15, 8.2], [-4.2, 0.04, 9.74], [2.11, 3.71, 10.26], [2.1, 6.01, 11.81], [0.0, 2.41, 11.72], [-6.31, 1.21, 13.49], [-4.2, 4.85, 13.49], [0.0, 7.28, 15.2], [-6.31, 3.64, 15.2], [0.0, 2.43, 16.92], [2.1, 6.07, 16.92], [-6.31, 1.21, 18.64], [-4.2, 4.85, 18.64], [2.1, 3.64, 20.35], [0.0, 7.28, 20.35], [0.0, 2.43, 22.07], [2.1, 6.07, 22.07], [0.0, 4.85, 23.78], [-6.31, 1.21, 23.78], [2.1, 3.67, 25.48], [-4.21, 0.02, 25.49], [2.12, 6.0, 26.98], [-0.0, 2.37, 27.44], [0.01, 4.94, 28.93], [-6.33, 1.16, 28.95], [2.05, 3.55, 30.23], [-0.66, 5.42, 54.72], [0.54, 6.81, 53.16], [-0.66, 5.42, 51.6], [0.54, 6.8, 48.55], [-0.66, 5.42, 46.99], [0.54, 6.8, 45.43], [-0.66, 5.42, 42.31], [0.54, 6.81, 40.75], [-0.66, 5.42, 39.19], [0.53, 6.8, 36.07], [-0.66, 5.42, 34.5], [0.54, 6.81, 32.94], [-1.26, 2.3, 54.72], [-0.06, 3.69, 53.16], [-1.26, 2.3, 51.6], [-0.06, 3.68, 48.55], [-1.26, 2.3, 46.99], [-0.06, 3.68, 45.43], [-1.26, 2.3, 42.31], [-0.06, 3.69, 40.75], [-1.26, 2.3, 39.19], [-0.07, 3.68, 36.06], [-1.26, 2.3, 34.5], [-0.05, 3.68, 32.94], [1.74, 3.34, 54.72], [-5.46, 4.73, 53.16], [1.74, 3.34, 51.6], [-5.46, 4.72, 48.55], [1.74, 3.34, 46.99], [-5.46, 4.72, 45.43], [1.74, 3.34, 42.31], [-5.46, 4.73, 40.75], [1.74, 3.34, 39.19], [-5.46, 4.73, 36.07], [1.74, 3.34, 34.52], [-5.47, 4.73, 32.96], [2.34, 6.46, 54.72], [-0.66, 0.57, 53.16], [2.34, 6.46, 51.6], [-0.66, 0.56, 48.55], [2.34, 6.46, 46.99], [-0.66, 0.56, 45.43], [2.34, 6.46, 42.31], [-0.66, 0.57, 40.75], [2.34, 6.46, 39.19], [-0.67, 0.57, 36.07], [2.34, 6.46, 34.51], [-0.66, 0.56, 32.94], [-7.27, 0.22, 54.72], [-6.07, 1.61, 53.16], [-7.27, 0.22, 51.6], [-6.06, 1.6, 48.55], [-7.27, 0.22, 46.99], [-6.07, 1.6, 45.43], [-7.27, 0.22, 42.31], [-6.07, 1.61, 40.75], [-7.27, 0.22, 39.19], [-6.07, 1.6, 36.08], [-7.27, 0.22, 34.51], [-6.07, 1.61, 32.95], [-4.26, 1.26, 54.72], [-3.06, 2.65, 53.16], [-4.27, 1.26, 51.6], [-3.06, 2.64, 48.55], [-4.26, 1.26, 46.99], [-3.06, 2.64, 45.43], [-4.26, 1.26, 42.31], [-3.06, 2.65, 40.75], [-4.26, 1.26, 39.19], [-3.06, 2.64, 36.07], [-4.27, 1.25, 34.52], [-3.08, 2.64, 32.96], [-3.66, 4.38, 54.72], [-2.46, 5.77, 53.16], [-3.66, 4.38, 51.6], [-2.46, 5.76, 48.55], [-3.66, 4.38, 46.99], [-2.46, 5.76, 45.43], [-3.66, 4.38, 42.31], [-2.46, 5.77, 40.75], [-3.66, 4.38, 39.19], [-2.46, 5.76, 36.06], [-3.66, 4.38, 34.51], [-2.47, 5.77, 32.94]], "largest_force_eV_per_A": 0.024}, "run_times": ["structure search with the learned potential PET-MAD and D3 (140 atoms): 220 s on 16 vCPUs (AMD EPYC).", "r²SCAN+rVV10 potentials and edges of a bulk crystal in our DFT code, 2 runs (2 to 6 atoms): 3 to 7 s each on 16 vCPUs (AMD EPYC).", "HSE06 band edges of a bulk crystal in our DFT code, 2 runs (2 to 6 atoms): 5 to 10 s each on 16 vCPUs (AMD EPYC).", "r²SCAN+rVV10 relaxation of a slab in our DFT code, 3 runs (56 to 140 atoms): 42 to 211 s each on 16 vCPUs (AMD EPYC, Intel Xeon).", "r²SCAN+rVV10 single point of a slab in our DFT code, 3 runs (56 to 140 atoms): 65 to 264 s each on 16 vCPUs (AMD EPYC, Intel Xeon)."]}